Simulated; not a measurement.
{"property": "local vibrational modes of a defect", "host": "monoclinic ZrO₂", "formula": "ZrO2", "defect": "La on a site of Zr paired with an interstitial H", "symbol": "La_Zr–H_i", "charge": "-2", "space_group_of_the_host": "P2_1/c", "series": ["Local modes of an interstitial H paired with another defect, in monoclinic ZrO₂", "Local modes of La_Zr–H_i in monoclinic ZrO₂, by charge", "Local modes of La_Zr–H_i(-2) across hosts"], "method": "Every value is calculated by DFT, and not measured, in the plane-wave PAW program VASP 6.6.1, and is in the meta-GGA r²SCAN unless it's under another method's name. The cell has 144 sites, on the lattice of r²SCAN in our DFT code, with one mean-value k-point, a cutoff of 500 eV and the PAW files H_GW, La_GW, O_GW_new and Zr_sv_GW. Its charge has a uniform background, and its forces no correction for that. Each run began with a rough one in PBEsol, from neutral atoms, whose mismatch in charge can set off a BRMIX warning there. The form and spin that it starts from were the lowest at this charge in HSE06, in a search of many sites, shapes and spins in our DFT code, on an earlier build, in which this charge is stable for some Fermi levels. That leaves out states whose carrier spreads into the host's bands. Such a search misses a lower form in about 4% of cases. r²SCAN relaxed that start, and moved the light atom (H#1) by ±0.02 Å along three axes. The other force constants began as the perfect supercell's in r²SCAN, with guessed springs for new bonds. Those that a local mode needs were then calculated, by further moves along it, until at least 95% of it lay along calculated moves. That analysis is by our own code. To compare methods, r²SCAN, the screened hybrid HSE06 and the GGAs PBEsol and RPBE were each set to relax the defect in a cell of 72 sites with one k-point, and to move it there along the highest of those modes, up to three (only the highest of a degenerate set), allowing for a small change in their shape. All keep that one lattice. Each method's own would change its values. There is no dispersion term, spin–orbit coupling, temperature or zero-point expansion of the lattice.", "lab_check": "For modes of H, r²SCAN passed a check against 43 measured lines, mostly stretches, in Si, Ge, III–V and II–VI compounds and oxides. Taking the anharmonic fundamental where one is given, it was 3.3% off on average and 12% at worst, and its changes between defects in one host were 15% off, with the right sign in all 61 that were over 3%. Ten of those stretches have only a harmonic value, which was 5% too high on average. With the same anharmonic shifts, HSE06 was about 4% off (mostly too high), PBEsol 6% (mostly too low) and RPBE 3%. Over both H and heavier atoms, 45 isotope shifts were 4.6% off. Most of the measured lines were read in abstracts, reviews and tables, and no mode in a gap of the host's bands was among them.", "known_error": "Most defects' modes in such crystals differ by under 3% between this cell and a smaller one. But among those for which the smaller was given up, as here, they differed by up to 15%, and no cell larger than this one was tried. Harder PAW files at 950 eV changed 115 defects' modes by 0.5% on average and 7% at most. Moving every atom changed three defects' by at most 0.2%. A mode near a band's edge can count as local in one cell and not in another, and one can be missed if it's weakly localised, above all in a gap, or if it lies mostly on a displaced neighbour. Under 1,000 cm⁻¹ HSE06's values, which come from its forces, are now and then rough. ", "definitions": "A local mode here lies outside the perfect crystal's phonon bands (over 1% above their top, or in a gap and 2.5% clear of them), and has at least 30% of its kinetic energy on the light atoms and their neighbours. The defect's other atoms may have modes of their own, which are given apart, and only where they were calculated and lie over 2% above the bands. The point group is that of the atoms within about 3 Å of the defect, to 0.05 Å. Modes that it makes degenerate are given as one, at their mean, since the cell's shape and its k-points can split them, and can lower the point group too. Wavenumbers are harmonic unless they're called anharmonic, and are for each element's commonest isotope. Whether a mode shows in infrared absorption or Raman scattering isn't calculated. A light atom's force constants and own wavenumbers are with every other atom held, along its three principal axes, and aren't lines of a spectrum. Its quartiles are those of the wavenumbers among which its kinetic energy along that axis is shared once all atoms move. Inside the host's bands these are rough, since they rest mostly on the perfect crystal's force constants, and are no sharp lines. A small v is a vacancy.", "notes": ["A smaller cell, of 72 sites, was tried first and given up. A light atom's bond came out 2.1% off the search's."], "structure_in_r²SCAN": {"shape": "One H lies between the sites, with 2 Zr at 2.07 to 2.10 Å and 4 O at 2.26 to 2.33 Å. One La lies on a 7-fold site of Zr, with 7 O at 2.26 to 2.50 Å and 1 H at 2.60 Å. Those two atoms are 2.60 Å apart.", "point_group": "C1", "atoms_Å": {"H#1": "0.000 0.000 0.000", "Zr#2": "-0.712 0.080 1.940", "Zr#3": "-0.319 -2.015 -0.517", "O#4": "0.346 -1.648 1.514", "O#5": "-2.042 -0.996 0.449", "O#6": "-1.500 1.642 0.649", "O#7": "0.965 -1.155 -1.773", "La#8": "2.396 0.420 -0.918"}, "largest_force_left_eV/Å": 0.007}, "electrons_in_r²SCAN": {"net_spin_μB": 0, "least_gap_within_one_spin_at_the_k_point_eV": 3.46, "energies_of_other_net_spins_above_it_unrelaxed_with_72_sites_and_one_k_point_eV": {"2 μB": 3.86}}, "top_of_the_host's_phonon_bands_in_r²SCAN": "806 cm⁻¹, from the force constants of a perfect cell of 144 sites. Those lack the long-range field of the longest longitudinal optical waves, which may lie higher, or in a gap. Without that field a gap among the optical bands can also close, and a mode in it then isn't listed.", "local_modes": [{"r²SCAN_wavenumber_cm⁻¹": 1307, "degeneracy": 1, "lies": "62% above the host's phonon bands", "shares_of_its_kinetic_energy": {"H#1": 0.97}, "moves_for_a_longest_of_1": {"H#1": "0.62 -0.01 -0.79"}, "changes_of_bonds_with_those_moves": {"H#1–Zr#2": 0.95, "H#1–Zr#3": -0.11, "H#1–O#4": 0.44, "H#1–O#5": 0.71, "H#1–O#6": 0.64, "H#1–O#7": -0.89, "H#1–La#8": -0.84}, "isotopes_in_r²SCAN": [{"change": "D in place of H at H#1", "wavenumber_cm⁻¹": 942, "shift_cm⁻¹": -364.6, "ratio_of_H's_to_D's": 1.387}], "by_method_with_72_sites_and_one_k_point_cm⁻¹": {"r²SCAN": 1259, "HSE06": 1270, "PBEsol": 1200, "RPBE": 1249}, "methods'_range_as_%_of_their_mean": 5.6}, {"r²SCAN_wavenumber_cm⁻¹": 1212, "degeneracy": 1, "lies": "50% above the host's phonon bands", "shares_of_its_kinetic_energy": {"H#1": 0.96}, "moves_for_a_longest_of_1": {"H#1": "-0.11 0.99 -0.10"}, "changes_of_bonds_with_those_moves": {"H#1–Zr#3": 0.91, "H#1–O#4": 0.83, "H#1–O#5": 0.36, "H#1–O#6": -0.77, "H#1–O#7": 0.47}, "isotopes_in_r²SCAN": [{"change": "D in place of H at H#1", "wavenumber_cm⁻¹": 878, "shift_cm⁻¹": -334.0, "ratio_of_H's_to_D's": 1.381}], "by_method_with_72_sites_and_one_k_point_cm⁻¹": {"r²SCAN": 1229, "HSE06": 1243, "PBEsol": 1220, "RPBE": 1218}, "methods'_range_as_%_of_their_mean": 2.1}, {"r²SCAN_wavenumber_cm⁻¹": 950, "degeneracy": 1, "lies": "18% above the host's phonon bands", "shares_of_its_kinetic_energy": {"H#1": 0.85, "O#5": 0.06, "O#4": 0.03}, "moves_for_a_longest_of_1": {"H#1": "0.79 0.15 0.60", "O#5": "-0.05 -0.03 0.04"}, "changes_of_bonds_with_those_moves": {"H#1–Zr#2": -0.3, "H#1–Zr#3": 0.41, "H#1–O#4": -0.46, "H#1–O#5": 0.7, "H#1–O#6": 0.25, "H#1–O#7": 0.22, "H#1–La#8": -0.54}, "isotopes_in_r²SCAN": [{"change": "D in place of H at H#1", "no_value": "It then mixes with other modes, or no longer counts as local."}, {"change": "¹⁸O in place of ¹⁶O at O#5", "wavenumber_cm⁻¹": 947, "shift_cm⁻¹": -3.2}], "by_method_with_72_sites_and_one_k_point_cm⁻¹": {"r²SCAN": 941, "HSE06": 940, "PBEsol": 891, "RPBE": 927}, "methods'_range_as_%_of_their_mean": 5.4}], "light_atoms_in_r²SCAN": [{"atom": "H#1", "neighbours_Å": {"Zr#2": 2.068, "Zr#3": 2.105, "O#4": 2.264, "O#5": 2.316, "O#6": 2.317, "O#7": 2.325, "La#8": 2.6}, "principal_axes": [{"axis": "-0.62 -0.01 0.79", "force_constant_eV/Å²": 6.16, "own_wavenumber_cm⁻¹": 1289, "quartiles_cm⁻¹": [1310, 1310, 1310]}, {"axis": "-0.12 0.99 -0.09", "force_constant_eV/Å²": 5.27, "own_wavenumber_cm⁻¹": 1193, "quartiles_cm⁻¹": [1210, 1210, 1210]}, {"axis": "0.78 0.15 0.61", "force_constant_eV/Å²": 2.98, "own_wavenumber_cm⁻¹": 896, "quartiles_cm⁻¹": [950, 950, 950]}], "harmonic_zero_point_energy_saved_by_D_meV": 60}], "bonds_by_method_with_72_sites_and_one_k_point_Å": {"mean from H#1 to Zr#2 and Zr#3": {"r²SCAN": 2.1, "HSE06": 2.099, "PBEsol": 2.101, "RPBE": 2.091}}, "host_crystal": {"primitive_cell_Å": ["5.1534 0.0000 -0.0098", "0.0000 5.2249 0.0000", "-0.8617 0.0000 5.2606"], "supercell_matrices": {"144 sites": [[-1, -2, -1], [1, -2, 1], [-2, 1, 1]], "72 sites": [[-1, 1, 1], [-1, -1, 1], [1, 0, 2]]}}, "run_times": ["r²SCAN relaxation, force constants and local modes, in VASP, in the small cell (73 atoms): 2,331 s on 16 vCPUs (AMD EPYC).", "r²SCAN relaxation, force constants and local modes, in VASP, in the main cell (145 atoms): 5,956 s on 16 vCPUs (AMD EPYC).", "r²SCAN relaxation and displacements, in VASP, in the small cell (73 atoms): 2,342 s on 16 vCPUs (AMD EPYC).", "HSE06 relaxation and displacements, in VASP, in the small cell (73 atoms): 4,449 s on 32 vCPUs (Intel Xeon).", "PBEsol relaxation and displacements, in VASP, in the small cell (73 atoms): 906 s on 16 vCPUs (AMD EPYC).", "RPBE relaxation and displacements, in VASP, in the small cell (73 atoms): 633 s on 16 vCPUs (Intel Xeon).", "r²SCAN single point at another spin, in VASP, in the small cell (73 atoms): 354 s on 16 vCPUs (AMD EPYC)."]}